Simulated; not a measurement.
{"formula": "TiMn4Pt15", "space_group": "P4/mmm", "property": "Bader charges", "method": {"name": "r²SCAN, with Bader's analysis of the density", "program": "our DFT code", "known_error": "In our tests on over 100 crystals, our DFT code's and VASP's mean charges of an element differed by 0.01 e in the median, and by about 0.3 e at most, in perchlorates, where our DFT code's match a calculation with all the electrons."}, "notes": ["Sites are numbered by element in the order of the structure's list, and are given only where an element's atoms differ by 0.05 e or more.", "A Bader charge is not an oxidation state: in a salt it's usually smaller, and in an alloy it also counts how the atoms share the space.", "Our own script averages the atoms' charges, and gives any maximum of the density on a bond between two like atoms of a non-metal or metalloid to those atoms.", "Electrons between the atoms, as in an electride, count as an atom's unless the density has a maximum there.", "The values leave out spin–orbit coupling.", "The remaining notes are on the crystal's structure and ground state.", "r²SCAN can give a metal moments that are too large, or that the real one lacks, and can choose the wrong order."], "caution": "The crystal's structure or ground state is in some doubt; see the notes after the results.", "values": {"mean_charges_e": {"Ti": 1.7, "Mn": 1.12, "Pt": -0.41}, "charges_of_unlike_sites_e": {"Pt1": -0.51, "Pt2": -0.37, "Pt3": -0.4, "Pt4": -0.37, "Pt5": -0.46, "Pt6": -0.38}, "mean_basin_volumes_Å3": {"Ti": 8.6, "Mn": 9.6, "Pt": 16.8}}, "structure": {"cell": {"a": 3.912, "c": 19.556}, "sites": [["Ti", "1a", 0, 0, 0], ["Mn", "2g", 0, 0, 0.2016], ["Mn", "2g", 0, 0, 0.4002], ["Pt", "1c", 0.5, 0.5, 0], ["Pt", "2e", 0, 0.5, 0.5], ["Pt", "2h", 0.5, 0.5, 0.1996], ["Pt", "2h", 0.5, 0.5, 0.4001], ["Pt", "4i", 0, 0.5, 0.0985], ["Pt", "4i", 0, 0.5, 0.3003]], "relaxed_in": "r²SCAN", "starting_structure": "a guess, made by putting other elements into another crystal's structure, and relaxing or resizing it with learned potentials"}, "ground_state": {"method": "r²SCAN", "program": "our DFT code", "energy_above_hull_meV_per_atom": 2, "magnetic_order": "ferromagnetic", "kind_of_order_is_decided_in_this_method": false}, "notes_on_the_results": {"notes": ["The remaining notes are on the crystal's structure and ground state.", "The magnetic order is undecided, since the lowest states are too close to rank with confidence."]}, "run_times": {"this_property": ["Our DFT code, r²SCAN single point with Bader charges (20 atoms, 784 k-points, spin-polarised): 1.9 min on 16 vCPUs (AMD EPYC)."]}}